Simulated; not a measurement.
{"formula": "Ca2NAt", "space_group": "P6_3/mmc", "property": "band gap", "method": {"name": "HSE06, without phonons or spin–orbit coupling, but for the values that name the coupling", "program": "dft", "known_error": "We have no test against measurement on compounds of Po or At, and in our tests on 56 of Tl, Pb or Bi, HSE06 without spin–orbit coupling missed the measured gap by 0.5 eV on average, and was usually too wide."}, "notes": ["The change that spin–orbit coupling makes to the gap is from HSE06 made self-consistent with it.", "The gap with the coupling is the one to compare with measurement.", "In our tests on 16 gaps under 4 eV, HSE06 with the coupling was 0.2 eV narrower than measured on average, and it can be 1 eV narrower in an ionic crystal.", "The remaining notes are on the crystal's structure and ground state.", "Nearly all the compounds of At from which the hull is built are copies of like elements' compounds, so a missing competing phase is likelier than usual.", "Spin–orbit coupling, left out unless a result names it, is strong in At. In our r²SCAN tests it raised four astatides' formation energies by 0.2 eV per At atom, lowered KAtF₄'s by as much, and narrowed the astatides' gaps by up to 0.9 eV."], "values": {"band_gap_eV": 2.54, "gap_type": "direct", "valence_top_at": "Γ", "conduction_bottom_at": "Γ", "least_direct_gap_eV": 2.54, "band_gap_with_spin_orbit_eV": 1.52, "least_direct_gap_with_spin_orbit_eV": 1.52}, "structure": {"cell": {"a": 3.852, "c": 14.843}, "sites": [["Ca", "4f", "1/3", "2/3", 0.5797], ["N", "2a", 0, 0, 0], ["At", "2c", "1/3", "2/3", 0.25]], "relaxed_in": "r²SCAN", "starting_structure": "a guess, made by putting other elements into another crystal's structure, with its cell estimated from like compounds, by learned potentials and a fit to DFT's volumes"}, "ground_state": {"method": "r²SCAN", "program": "dft", "energy_above_hull_meV_per_atom": 0, "band_gap_eV": 2.33, "band_gap_with_spin_orbit_eV": 1.43, "magnetic_order": "none"}, "notes_on_the_results": {"notes": ["The remaining notes are on the crystal's structure and ground state.", "An estimate puts this formula's other structure higher. It rests on a stored DFT result in the DFT code's r²SCAN."]}, "run_times": {"this_property": ["HSE06 single point with band energies (8 atoms, 72 k-points, bands at 1 k-point): 15 s on 16 vCPUs (Intel Xeon).", "HSE06 single point (8 atoms, 50 k-points): 7 s on 16 vCPUs (Intel Xeon).", "HSE06+SOC single point (8 atoms, 50 k-points): 2.4 min on 16 vCPUs (Intel Xeon).", "Together these used 44 vCPU-minutes."]}}